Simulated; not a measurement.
{"formula": "Au2B2SeS3", "space_group": "C2", "property": "Bader charges", "method": {"name": "r²SCAN, with Bader's analysis of the density", "program": "our DFT code", "known_error": "In our tests on over 100 crystals, our DFT code's and VASP's mean charges of an element differed by 0.01 e in the median, and by about 0.3 e at most, in perchlorates, where our DFT code's match a calculation with all the electrons."}, "notes": ["Sites are numbered by element in the order of the structure's list, and are given only where an element's atoms differ by 0.05 e or more.", "A Bader charge is not an oxidation state: in a salt it's usually smaller, and in an alloy it also counts how the atoms share the space.", "Our own script averages the atoms' charges, and gives any maximum of the density on a bond between two like atoms of a non-metal or metalloid to those atoms.", "The values leave out spin–orbit coupling.", "The remaining notes are on the crystal's structure and ground state.", "The gap in r²SCAN is typically 20 to 30% too narrow, by our tests.", "With spin–orbit coupling a gap in r²SCAN is usually too narrow, so it needn't be nearer the real one than the gap without."], "caution": "The crystal's structure or ground state is in some doubt; see the notes after the results.", "structure": {"cell": {"a": 10.581, "b": 5.369, "c": 5.576, "beta": 122.32}, "sites": [["Au", "4c", 0.1214, 0, 0.8038], ["B", "4c", 0.1324, 0.5211, 0.3888], ["Se", "2a", 0, 0.7155, 0], ["S", "2b", 0, 0.3689, 0.5], ["S", "4c", 0.2295, 0.2528, 0.3184]], "relaxed_in": "r²SCAN", "starting_structure": "a guess, made by putting other elements into a known structure and scaling its cell"}, "values": {"mean_charges_e": {"Au": 0.19, "B": 1.36, "Se": -0.39, "S": -0.9}, "charges_of_unlike_sites_e": {"S1": -0.84, "S2": -0.93}, "mean_basin_volumes_Å3": {"Au": 21.3, "B": 4.8, "Se": 21.6, "S": 20.0}}, "ground_state": {"method": "r²SCAN", "program": "our DFT code", "energy_above_hull_meV_per_atom": 252, "magnetic_order": "none"}, "notes_on_the_results": {"notes": ["The remaining notes are on the crystal's structure and ground state.", "The crystal's relaxation moved far from the starting structure.", "Started from a learned potential's guess instead, DFT relaxes the crystal into another form, with space group C2 and 16.65 Å³ per atom, which is 5 meV per atom lower, and which the energy above the hull doesn't count."]}, "run_times": {"this_property": ["Our DFT code, r²SCAN single point with Bader charges (8 atoms, 300 k-points): 43 s on 4 vCPUs (AMD EPYC)."]}}